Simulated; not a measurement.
{"property": "how strain changes a point defect's energies", "host": "anatase TiO2", "formula": "TiO2", "defect": "Cr on a site of Ti", "symbol": "Cr_Ti", "method": "Plane-wave PAW DFT, in a supercell of 162 sites with one k-point away from Γ, Gaussian smearing of 0.01 eV and no symmetry, at 0 K and without vibrations, dispersion or spin–orbit coupling. Each charge starts from its own lowest site, structure and spin, which a search of many sites, rebonded shapes and random moves had found in r²SCAN and HSE06, without strain. HSE06 relaxed the atoms to 0.005 eV/Å without strain, and to 0.01 at each strain of the series. DD-r²SCAN and r²SCAN each moved the atoms again, without strain. Each method has its own lattice and elastic constants, and its cutoff's middle is 510 eV in HSE06, 570 eV in DD-r²SCAN and 570 eV in r²SCAN. DD-r²SCAN is a dielectric-dependent global hybrid on r²SCAN, whose 16.6% of exact exchange is the inverse of r²SCAN's optical permittivity. Each relaxed cell was searched for lower electronic states, with an open shell's net spin held. A strained one starts from the unstrained structure and magnetic order, so another form may come lower under strain. Dipoles come from the stress less the perfect supercell's, averaged over the defect's own symmetry. Charged formation energies have Kumagai and Oba's correction, with r²SCAN's static permittivity and its slope in the strain. Their dipoles take the band edge's own slope, in place of the program's estimated offset.", "known_error": "Against measurements, and as a share of their mean size, HSE06 missed the volumes of 12 dopants in Si, Ge, GaAs and diamond by 20% on average, the pressure shifts of 16 levels in Si, Ge, GaAs and InP by 19%, and the traceless dipoles of 6 defects in Si and diamond by 26%, with every clear sign right. Most of those levels' shifts are largely the band's own. No other host was checked, and so no oxide or nitride.", "definitions": "Strain and stress are positive in tension. The conventional cell's a lies along x and its b in the plane of x and y, and tensors are listed as xx, yy, zz, yz, xz and xy. The elastic dipole is minus the formation energy's slope in the strain, with the atoms' chemical potentials fixed. The relaxation volume is that energy's slope in the pressure, where 1 Å³ is 6.24 meV/GPa. It's the crystal's change of volume at a fixed number of sites. An atom's listed neighbours are only its nearest, and may leave out bonds that are over about a tenth longer. A charged defect's values depend on where its electrons go, and have the Fermi level tied to the valence band's top unless they name the conduction band. Where a strain splits either edge, dipoles and slopes take its mean, while the series takes the highest valence state and the lowest conduction one. Under biaxial strain the crystal is a film on the named plane with a free face, and under uniaxial stress a bar along the named direction with free sides, both by linear elasticity. Slopes are for the printed orientation under each equivalent plane or direction. The series takes at each sign the one that lowers the energy most, as if the defect could turn. Each charge is oriented and turned by itself, so the difference of two charges' printed slopes needn't be a level's. The values hold only for the printed form and its copies under the host's symmetry. Any form on an unlike site or along an unlike bond wasn't strained, though it can lie close in energy and have slopes of the other sign.", "notes": ["This host's static permittivity grows quickly under tension, and its inverse is extrapolated linearly, so charged states' values there are less sure.", "By the search it can also take the charge +2 and +3, at which it wasn't strained.", "All the methods share a supercell and k-point that needn't have the host's symmetry. Where an unpaired electron has nearly equal orbitals to choose from, that can pick one or turn the dipole."], "host_crystal": {"space_group": "I4_1/amd", "a_b_c_Å": {"HSE06": [3.759, 3.759, 9.586], "DD-r²SCAN": [3.758, 3.758, 9.541], "r²SCAN": [3.777, 3.777, 9.581]}, "volume_per_atom_Å3": {"HSE06": 11.29, "DD-r²SCAN": 11.23, "r²SCAN": 11.39}, "bulk_modulus_GPa": {"HSE06": 201, "DD-r²SCAN": 204, "r²SCAN": 189}, "elastic_constants_in_HSE06_GPa": {"C11": 371, "C12": 164, "C13": 159, "C33": 227, "C44": 53, "C66": 67}, "band_gap_eV": {"HSE06": 3.71, "DD-r²SCAN": 4.0, "r²SCAN": 2.52}, "gap_under_pressure_meV_per_GPa": {"HSE06": -1.3, "DD-r²SCAN": -1.5, "r²SCAN": -3.4}, "dipole_to_add_per_unit_charge_for_the_conduction_band_in_HSE06_eV": [3.4, 3.4, -2.6, 0.0, 0.0, 0.0]}, "states": [{"charge": 1, "net_spin_μB": 1, "structure_in_HSE06": {"point_group_within_0.04_Å": "m", "in_words": "One Cr has 1 O at 1.62 Å and 5 O at 1.78 to 2.07 Å, and lies 0.17 Å from a site of Ti, which in the perfect crystal has 6 neighbours at a mean 1.94 Å. The largest moments, in μB, are 1.10 on Cr and -0.14 on O.", "nearest_atoms_Å": ["Cr 0.00 0.00 0.00", "O 0.00 1.59 0.32", "O 0.00 -0.15 -1.77", "O -1.86 -0.16 -0.28", "O 1.86 -0.16 -0.28", "O 0.00 -1.90 0.52", "O 0.00 -0.05 2.07"]}, "Bader_charges_and_volumes_in_HSE06": "Cr +2.28 e and 6.3 Å³; the perfect host's O -1.23 e and 13.6 Å³; the perfect host's Ti +2.45 e and 6.8 Å³", "elastic_dipole_eV": {"HSE06": [-0.6, -4.5, -0.2, 1.3, 0.0, 0.0], "DD-r²SCAN": [-1.1, -5.5, -0.7, 1.3, 0.0, 0.0], "r²SCAN": [-1.1, -5.4, -0.6, 1.1, 0.0, 0.0]}, "relaxation_volume_Å3": {"HSE06": -0.9, "DD-r²SCAN": -1.3, "r²SCAN": -1.3}, "relaxation_volume_with_the_Fermi_level_at_the_conduction_band_Å3": {"HSE06": -1.1, "DD-r²SCAN": -1.6, "r²SCAN": -1.8}, "slopes_of_the_formation_energy": {"meV_per_%_of_biaxial_strain": {"(0 0 1)": {"HSE06": 49, "DD-r²SCAN": 57, "r²SCAN": 56}}, "meV_per_%_of_strain_under_uniaxial_stress": {"[1 0 0]": {"HSE06": -4, "DD-r²SCAN": -3, "r²SCAN": -3}, "[0 1 0]": {"HSE06": 43, "DD-r²SCAN": 49, "r²SCAN": 48}}}}, {"charge": 0, "net_spin_μB": 2, "structure_in_HSE06": {"point_group_within_0.04_Å": "mm2", "in_words": "One Cr has 6 O at 1.77 to 2.05 Å, and lies on a site of Ti, which in the perfect crystal has 6 neighbours at a mean 1.94 Å. The largest moments, in μB, are 1.91 on Cr.", "nearest_atoms_Å": ["Cr 0.00 0.00 0.00", "O 0.00 0.00 -1.77", "O 1.82 0.00 0.47", "O -1.82 0.00 0.47", "O 0.00 -1.92 -0.32", "O 0.00 1.92 -0.32", "O 0.00 0.00 2.05"]}, "Bader_charges_and_volumes_in_HSE06": "Cr +2.18 e and 6.8 Å³", "elastic_dipole_eV": {"HSE06": [-4.9, 0.9, -3.1, 0.0, 0.0, 0.0], "DD-r²SCAN": [-5.2, 0.7, -3.2, 0.0, 0.0, 0.0], "r²SCAN": [-5.0, 0.7, -2.9, 0.0, 0.0, 0.0]}, "relaxation_volume_Å3": {"HSE06": -2.1, "DD-r²SCAN": -2.2, "r²SCAN": -2.2}, "slopes_of_the_formation_energy": {"meV_per_%_of_biaxial_strain": {"(0 0 1)": {"HSE06": -2, "DD-r²SCAN": 0, "r²SCAN": 0}}, "meV_per_%_of_strain_under_uniaxial_stress": {"[1 0 0]": {"HSE06": 34, "DD-r²SCAN": 35, "r²SCAN": 34}, "[0 1 0]": {"HSE06": -36, "DD-r²SCAN": -35, "r²SCAN": -34}}}}, {"charge": -1, "net_spin_μB": 3, "structure_in_HSE06": {"point_group_within_0.04_Å": "-42m", "in_words": "One Cr has 6 O at 1.96 to 1.98 Å, and lies on a site of Ti, which in the perfect crystal has 6 neighbours at a mean 1.94 Å. The largest moments, in μB, are 2.70 on Cr.", "nearest_atoms_Å": ["Cr 0.00 0.00 0.00", "O 1.92 0.00 0.41", "O 0.00 -1.92 -0.41", "O -1.92 0.00 0.41", "O 0.00 1.92 -0.41", "O 0.00 0.00 -1.98", "O 0.00 0.00 1.98"]}, "Bader_charges_and_volumes_in_HSE06": "Cr +1.95 e and 7.6 Å³", "elastic_dipole_eV": {"HSE06": [2.7, 2.7, -2.3, 0.0, 0.0, 0.0], "DD-r²SCAN": [2.6, 2.6, -2.5, 0.0, 0.0, 0.0], "r²SCAN": [1.9, 1.9, -2.9, 0.0, 0.0, 0.0]}, "relaxation_volume_Å3": {"HSE06": -0.3, "DD-r²SCAN": -0.5, "r²SCAN": -1.1}, "relaxation_volume_with_the_Fermi_level_at_the_conduction_band_Å3": {"HSE06": -0.1, "DD-r²SCAN": -0.2, "r²SCAN": -0.5}, "slopes_of_the_formation_energy": {"meV_per_%_of_biaxial_strain": {"(0 0 1)": {"HSE06": -87, "DD-r²SCAN": -87, "r²SCAN": -81}}, "meV_per_%_of_strain_under_uniaxial_stress": {"[1 0 0], [0 1 0]": {"HSE06": -35, "DD-r²SCAN": -35, "r²SCAN": -33}}}}], "levels": [{"transition": "(+1/0)", "above_the_valence_band_eV": {"HSE06": 1.24, "DD-r²SCAN": 1.28, "r²SCAN": 0.97}, "growth_of_its_distance_from_the_valence_band_meV_per_GPa": {"HSE06": -8, "DD-r²SCAN": -6, "r²SCAN": -6}, "growth_of_its_distance_from_the_conduction_band_meV_per_GPa": {"HSE06": 6, "DD-r²SCAN": 4, "r²SCAN": 3}}, {"transition": "(0/-1)", "above_the_valence_band_eV": {"HSE06": 1.85, "DD-r²SCAN": 1.9, "r²SCAN": 1.45}, "growth_of_its_distance_from_the_valence_band_meV_per_GPa": {"HSE06": 11, "DD-r²SCAN": 11, "r²SCAN": 7}, "growth_of_its_distance_from_the_conduction_band_meV_per_GPa": {"HSE06": -13, "DD-r²SCAN": -13, "r²SCAN": -11}}], "agreement_of_the_methods": "Each of the defect's volumes and slopes has 3 methods. Of the 14 that aren't close to zero, they agree on every sign, and their range is a median 14% of the largest size. They agree on the order of the charges' volumes.", "series_in_HSE06": {"hydrostatic_pressure": {"volume_change_%": [-1.5, 0.0, 1.5], "pressure_GPa": [3.09, 0.0, -2.93], "band_gap_eV": [3.703, 3.708, 3.711], "charge_+1": {"change_in_formation_energy_meV": [-22, 0, 10], "the_same_at_the_conduction_band_meV": [-27, 0, 13], "mean_distance_from_Cr_to_its_2_nearest_O_Å": [1.702, 1.698, 1.694]}, "charge_0": {"change_in_formation_energy_meV": [-42, 0, 37], "mean_distance_from_Cr_to_its_5_nearest_O_Å": [1.875, 1.882, 1.89]}, "charge_-1": {"change_in_formation_energy_meV": [-8, 0, 3], "mean_distance_from_Cr_to_its_6_nearest_O_Å": [1.957, 1.967, 1.977]}, "(+1/0)_above_the_valence_band_eV": [1.218, 1.238, 1.265], "(0/-1)_above_the_valence_band_eV": [1.882, 1.848, 1.814]}, "biaxial_strain_on_(0 0 1)": {"strain_%": [-2.0, -1.0, 0.0, 1.0, 2.0], "stress_GPa": [-6.25, -3.12, 0.0, 3.17, 6.36], "volume_change_per_unit_strain": 0.6, "band_gap_eV": [3.934, 3.819, 3.708, 3.61, 3.522], "rise_of_the_valence_top_beyond_its_mean_slope_meV": [-16, -7, 0, -5, -17], "charge_+1": {"change_in_formation_energy_meV": [-148, -64, 0, 36, 41], "the_same_at_the_conduction_band_meV": [78, 47, 0, -62, -145], "mean_distance_from_Cr_to_its_2_nearest_O_Å": [1.704, 1.702, 1.698, 1.693, 1.687]}, "charge_0": {"change_in_formation_energy_meV": [-3, 0, 0, -4, -14], "mean_distance_from_Cr_to_its_5_nearest_O_Å": [1.863, 1.873, 1.882, 1.893, 1.904]}, "charge_-1": {"change_in_formation_energy_meV": [189, 93, 0, -83, -161], "mean_distance_from_Cr_to_its_6_nearest_O_Å": [1.953, 1.96, 1.967, 1.974, 1.98]}, "(+1/0)_above_the_valence_band_eV": [1.382, 1.302, 1.238, 1.197, 1.182], "(0/-1)_above_the_valence_band_eV": [2.04, 1.941, 1.848, 1.769, 1.701]}, "uniaxial_stress_along_[1 0 0]_unless_another_is_named": {"strain_%": [-1.0, 0.0, 1.0], "stress_GPa": [-2.52, 0.0, 2.47], "volume_change_per_unit_strain": 0.24, "band_gap_eV": [3.755, 3.708, 3.671], "rise_of_the_valence_top_beyond_its_mean_slope_meV": [-5, 0, -3], "charge_+1": {"direction": ["[0 1 0]", null, "[1 0 0]"], "change_in_formation_energy_meV": [-55, 0, -7], "the_same_at_the_conduction_band_meV": [-8, 0, -44], "mean_distance_from_Cr_to_its_2_nearest_O_Å": [1.697, 1.698, 1.694]}, "charge_0": {"direction": ["[1 0 0]", null, "[0 1 0]"], "change_in_formation_energy_meV": [-35, 0, -35], "mean_distance_from_Cr_to_its_5_nearest_O_Å": [1.878, 1.882, 1.886]}, "charge_-1": {"change_in_formation_energy_meV": [40, 0, -32], "mean_distance_from_Cr_to_its_6_nearest_O_Å": [1.964, 1.967, 1.97]}, "(+1/0)_above_the_valence_band_eV": [1.258, 1.238, 1.21], "(0/-1)_above_the_valence_band_eV": [1.922, 1.848, 1.851]}}, "run_times": ["HSE06 relaxation and search for lower states of the perfect supercell, in the DFT code (162 atoms): 39 s on one H200.", "HSE06 relaxation and search for lower states, in the DFT code, 3 runs (162 atoms): 41 to 43 s each on one H100.", "HSE06 relaxations and searches for lower states under strain of the perfect supercell, in the DFT code, 3 runs (162 atoms): 61 to 113 s each on one H200.", "HSE06 relaxations and searches for lower states under strain of the perfect supercell, in the DFT code (162 atoms): 71 s on one H100.", "HSE06 relaxations and searches for lower states under strain, in the DFT code, 3 runs (162 atoms): 223 to 414 s each on one H100.", "DD-r²SCAN relaxation and search for lower states of the perfect supercell, in the DFT code (162 atoms): 51 s on one H200.", "DD-r²SCAN relaxation and search for lower states, in the DFT code, 3 runs (162 atoms): 55 to 62 s each on one H100.", "r²SCAN relaxation and search for lower states of the perfect supercell, in the DFT code (162 atoms): 199 s on 8 vCPUs (AMD EPYC).", "r²SCAN relaxation and search for lower states, in the DFT code, 3 runs (162 atoms): 464 to 1,925 s each on 8 vCPUs (AMD EPYC, Intel Xeon)."]}